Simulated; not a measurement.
{"formula": "Sc3CuGa5", "space_group": "P-62m", "property": "plasma frequency and Fermi velocity", "method": {"name": "r²SCAN", "program": "The DFT code and BoltzTraP2 26.3.1", "known_error": "In our tests on 28 metals, its plasma frequencies missed the measured ones by 13% in the median and were mostly too high, most of all in the magnets Fe and FeSn, at 1.7 and 2.6 times the measured."}, "notes": ["BoltzTraP2 interpolated the bands from 126 irreducible k-points. The sums over the Fermi surface are at 300 K, without spin–orbit coupling. The plasma frequency is Drude's, unscreened. All electrons are taken to have one mean free path λ, which isn't calculated. Correlations that make electrons heavier are left out."], "values": {"plasma_frequency_eV": 3.4, "rms_fermi_velocity_1e5_m_per_s": 4.03, "resistivity_times_mean_free_path_1e-16_ohm_m2": 17.8, "lowest_plasma_frequency_eV": 2.89, "highest_plasma_frequency_eV": 3.63, "resistivity_times_mean_free_path_along_best_axis_1e-16_ohm_m2": 15.9, "resistivity_times_mean_free_path_along_worst_axis_1e-16_ohm_m2": 23.3}, "structure": {"cell": {"a": 6.627, "c": 4.021}, "sites": [["Sc", "3f", 0.4137, 0, 0], ["Cu", "1a", 0, 0, 0], ["Ga", "2d", "1/3", "2/3", 0.5], ["Ga", "3g", 0.7575, 0, 0.5]], "relaxed_in": "r²SCAN", "starting_structure": "a guess, made by putting other elements into another crystal's structure, and relaxing or resizing it with learned potentials"}, "ground_state": {"method": "r²SCAN", "program": "dft", "energy_above_hull_meV_per_atom": 0, "magnetic_order": "none"}, "notes_on_the_results": {"notes": ["The plasma frequency is 3.63 eV in the ab plane and 2.89 along c, with a root mean square of 3.40. On their own k-mesh, these sums have 0.46 states per eV and atom at the Fermi level.", "The resistivity times λ is 15.9 × 10⁻¹⁶ Ω m² in the ab plane and 23.3 along c, with a harmonic mean of 17.8."]}, "run_times": {"this_property": ["r²SCAN single point with band energies, 2 runs (9 atoms, 360 k-points): 20 s (bands at 56 k-points) and 26 s (bands at 126 k-points) on 4 vCPUs (AMD EPYC).", "r²SCAN single point with band energies (9 atoms, 360 k-points, bands at 320 k-points): 22 s on 16 vCPUs (AMD EPYC).", "BoltzTraP2, band interpolation and Boltzmann transport, 2 runs (9 atoms, 6 bands): 5 s (56 irreducible k-points) and 5 s (126 irreducible k-points) on 4 vCPUs (AMD EPYC).", "Together these used 9.6 vCPU-minutes."]}}